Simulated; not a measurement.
{"reaction": "Ru(dmbd)(CO)3 + NH2 → Ru(CH3C(CH2)C(CH2)CH2)(CO)3 + NH3", "what": "Abstraction in the gas: NH2 takes H from C.", "abbreviations": {"dmbd": "2,3-dimethylbutadiene, C6H10"}, "about": "One reaction of two uncharged molecules in the gas. The first is a precursor for atomic layer or chemical vapour deposition, a fragment of one or the product of its earlier exchanges, and the other a co-reactant, etchant, by-product or radical that it may meet. Such reactions run where doses overlap, and are only analogues of those on a surface. The reaction was listed by rule, so the same pair may react faster in another way, and its molecules may never have been made. Each is taken as a monomer, though some, such as BH3 and many of Al's, dimerise. Formulas show which atoms are joined, and no multiple bonds.", "method": {"program": "PySCF 2.15.1, in Gaussian basis sets with density fitting. Elements beyond Kr have scalar-relativistic core potentials, and lighter ones no relativity.", "search": "The learned potential OrbMol-v2 searched each molecule's shapes, conformers and spins. It sought the path from random guesses with the bonds half made, and by drawing the free molecules together, and followed each saddle down on both sides. Isomers of one complex are taken to interconvert freely.", "structures": "The lowest few forms of each molecule and the lowest path's saddles were relaxed in ωB97X-D3(BJ), in def2-TZVP with def2-SVP on C and H. So were that path's intermediates, and the reactants' complex and the deepest one where the potential binds them by over 34 kJ/mol, in one whole spin. That functional also gave the harmonic vibrations (by finite differences), the dipoles, the Mayer bond orders and the Hirshfeld charges, whose free atoms are spherical, spin-restricted Hartree–Fock ones.", "energies": "Single points on those structures in def2-TZVPD, with no counterpoise correction. ωB97M-V is the main method, and each molecule has the spin that is lowest in it. Open shells are unrestricted, and so is a singlet saddle, pair's complex or molecule with a partly filled d shell, where ωB97X-D3(BJ) finds that lower. Those states were tested for stability only in that functional, from which the others start. The d⁰ molecules of Cr, Ru and Os were tested too, unless a doubt says otherwise, but are taken as open shells only where all four functionals prefer that by 8 kJ/mol or more, since exact exchange favours it. Other singlet molecules are restricted and untested. r²SCAN has no exact exchange, and usually puts barriers too low. Spin–orbit coupling is left out, but for the levels of free O, OH and halogen atoms, which are from separate first-order PBE0 runs in our DFT code.", "thermal_terms": "Ideal gases at 1 bar, of rigid rotors with unscaled harmonic vibrations, each in one conformer. The entropy of modes under about 100 cm⁻¹ is damped by Grimme's formula. All the methods share these terms.", "rates": "Transition-state theory from the free reactants over each saddle, with Eckart's tunnelling. That is in series with their meeting, as hard spheres 5 Å across, and with the products' parting, by detailed balance with such a meeting (or for a single product, with its falling apart at kT/h). They're forward rates, in the limit of high pressure, with any complex in a steady state. An error of 10 kJ/mol changes one eightfold at 300 °C. The shared entropies' error can be tenfold too, and isn't in the spread."}, "known_errors": ["Against measurements on small molecules, ωB97M-V missed three of our five marks. Its reaction enthalpies are off by 7 kJ/mol on average (8%) in 27 cases with no transition metal, which passed, and by 20 (24%) in 14 with one, which missed. Its 16 rates of abstraction are off threefold on average, which passed. Its 12 other rates are off twentyfold, and their changes between like cases by 106%, which missed. The worst are its only two of transition metals: Ti(NMe2)4 with NH3 is ten million times too slow, for no known reason, and Fe(CO)4 with H2, which changes spin, 20,000 times too fast. Its 20 activation energies are off by 7 kJ/mol (42%), which missed. In that order CCSD(T), which lacks that Ti case, is off by 6%, 16%, elevenfold, eightfold and 21%. Four more cases have no calculated rate. Nearly all the rates are of silanes and germanes, and none is of Mo, W, Ru, Rh or Ir, nor of an exchange between centres, a silylation, an addition to an oxo or a transfer of O.", "In 47 random cases with a rate, most of them small, a separate search from other random starts gave one over ten times higher in 1 (2%), by 300,000 times, and over ten times lower in 2.", "DFT refines only the potential's lowest saddle for a stage, unless that fails. "], "molecules": {"Ru(dmbd)(CO)3": {"spin": "singlet", "reacting_bonds": ["C–H 1.10 Å, order 0.96"], "charges_e": ["Ru +0.29", "C -0.11"], "dipole_D": 2.75, "symmetry_number": 1}, "NH2": {"spin": "doublet", "dipole_D": 1.95, "symmetry_number": 2}, "Ru(CH3C(CH2)C(CH2)CH2)(CO)3": {"spin": "doublet", "charges_e": ["Ru +0.29"], "dipole_D": 2.31, "symmetry_number": 1}, "NH3": {"spin": "singlet", "reacting_bonds": ["N–H 1.01 Å, order 1.00"], "charges_e": ["N -0.33"], "dipole_D": 1.7, "symmetry_number": 3}}, "reaction_enthalpy_at_298_K_kJ_mol": {"ωB97M-V": -56.5, "PW6B95-D3(BJ)": -61.9, "PBE0-D3(BJ)": -59.2, "r²SCAN-D4": -62.5, "range": "6.0 kJ/mol, 10% of their mean size", "signs": "agree"}, "of_which_zero_point_kJ_mol": 3.7, "reaction_entropy_at_298_K_J_mol_K": 4.7, "ωB97M-V_reaction_free_energy_at_1_bar_kJ_mol": {"100 °C": -58.3, "200 °C": -58.9, "300 °C": -59.6, "400 °C": -60.3}, "paths": [{"whole_spin": "doublet", "tries": 224, "path": "The lowest found. A lower one may exist.", "stages": [{"saddle_between": "the reactants' complex and the products' complex, by descents on the potential, whose saddle is like this one", "imaginary_mode_cm-1": "1826i", "enthalpy_over_the_free_reactants_at_298_K_kJ_mol": {"ωB97M-V": 26.4, "PW6B95-D3(BJ)": 16.7, "PBE0-D3(BJ)": 10.6, "r²SCAN-D4": 2.2, "range": "24.2 kJ/mol, 173% of their mean size", "signs": "agree"}, "of_which_zero_point_kJ_mol": -2.6, "entropy_at_298_K_J_mol_K": -143.2, "parting": ["C–H 1.28 Å, order 0.59"], "forming": ["N–H 1.31 Å, order 0.48"], "charge_on_the_first_reactants_atoms_e": 0.05, "spin_on_them": 0.45, "structure_Å": "Ru 0.00 0.00 0.00; C -0.64 1.49 1.42; H 0.12 1.65 2.20; H -1.10 2.42 1.09; C -1.52 0.34 1.54; C -3.00 0.45 1.32; H -3.33 -0.26 0.31; H -3.59 -0.01 2.13; H -3.33 1.47 1.11; C -0.89 -0.91 1.78; C 0.55 -0.88 1.91; H 1.05 -1.85 1.96; H 1.02 -0.11 2.54; C -1.67 -2.20 1.82; H -2.47 -2.22 1.07; H -1.00 -3.06 1.63; H -2.11 -2.34 2.82; C -0.96 0.83 -1.43; O -1.57 1.35 -2.25; C 0.16 -1.68 -0.95; O 0.25 -2.69 -1.47; C 1.74 0.73 -0.34; O 2.78 1.18 -0.47; N -3.78 -0.89 -0.76; H -3.66 -0.15 -1.46; H -4.78 -0.88 -0.56"}], "lowest_complexes_found": [{"what": "the reactants' complex", "enthalpy_over_the_free_reactants_at_298_K_kJ_mol": {"ωB97M-V": -12.3, "PW6B95-D3(BJ)": -13.7, "PBE0-D3(BJ)": -13.2, "r²SCAN-D4": -14.6, "range": "2.3 kJ/mol, 17% of their mean size", "signs": "agree"}, "entropy_at_298_K_J_mol_K": -119.2, "parting": ["C–H 1.10 Å, order 0.95"], "forming": ["N–H 2.64 Å, order 0.00"], "charge_on_the_first_reactants_atoms_e": -0.02, "spin_on_them": 0.03}]}], "rates": {"°C": [100, 200, 300, 400], "log10_rate_constant_cm3_per_molecule_and_s": {"ωB97M-V": [-16.7, -16.1, -15.7, -15.3], "PW6B95-D3(BJ)": [-15.5, -15.1, -14.8, -14.6], "PBE0-D3(BJ)": [-14.7, -14.5, -14.3, -14.1], "r²SCAN-D4": [-13.9, -13.8, -13.7, -13.6], "range": [2.8, 2.3, 2.0, 1.7]}, "ωB97M-V_log10_chance_per_collision": [-7.4, -6.9, -6.5, -6.2], "ωB97M-V_limited_at_300_°C_by": "a saddle", "ωB97M-V_tunnelling_factor_at_the_highest_saddle": [8.7, 3.8, 2.5, 1.9]}, "run_times": ["search over shapes, conformers and spins, with the learned potential OrbMol-v2, 4 runs (3 to 23 atoms): 9 to 163 s each on 4 vCPUs (AMD EPYC).", "ωB97X-D3(BJ) relaxations and vibrations, and single points in four functionals, in PySCF, 2 runs (22 to 23 atoms): 2,639 to 2,676 s each on 16 vCPUs (AMD EPYC, Intel Xeon).", "ωB97X-D3(BJ) relaxations and vibrations, and single points in four functionals, in PySCF, 2 runs (3 to 4 atoms): 12 to 16 s each on 4 vCPUs (AMD EPYC).", "search for a reaction's path, with the learned potential OrbMol-v2, 2 runs (26 atoms): 1,204 to 1,222 s each on 16 vCPUs (AMD EPYC, Intel Xeon).", "ωB97X-D3(BJ) saddle search and vibrations, and single points in four functionals, in PySCF (26 atoms): 4,652 s on 16 vCPUs (AMD EPYC).", "ωB97X-D3(BJ) relaxation of a complex, its vibrations, and single points in four functionals, in PySCF (26 atoms): 6,926 s on 16 vCPUs (AMD EPYC)."]}